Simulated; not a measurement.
{"formula": "Nb2V3Ni", "space_group": "P6_3/mmc", "property": "orbital make-up of the electronic states", "method": {"name": "r²SCAN, with Löwdin's projections of the states", "program": "our DFT code", "known_error": "In our tests on 61 crystals, our DFT code and VASP agreed within 0.05 eV on a centre and 1 point on a share nine times in ten, but another choice of orbitals often changes a share by 10 to 60% of itself, and typically moves a centre by 0.1 eV, or by 0.3 for an early metal's d and 0.7 for a metal's p."}, "notes": ["Our DFT code projects the states on free atoms' orbitals, made orthogonal by Löwdin's method, and our own script averages over energy, so counts and shares are approximate.", "A shell's centre is the mean energy of the middle 80% of its filled states, over all its element's atoms, and its marks are the means around their 10% and 90% points. Its count includes its share of the bonds, so a formally empty shell has one too.", "Energies are from the Fermi level, and states are counted down to −12 eV, or −17 for Nb 4d and V 3d. A shell may have gaps between its marks, so its centre is a mean and needn't be a level. Weight in a distant band can pull a mark far out, and the centre too.", "Densities of states are of both spins, and are converged to about 5%, except beside narrow peaks and in dips. Those at the Fermi level are averaged over about 0.1 eV, so beside a steep edge they take in its tail.", "The rest of the states lies in shells that aren't named, such as most elements' outer s, or in no orbital, as between the atoms. Most metals' empty p shells aren't projected on, so their neighbours' counts and shares take in part of that weight."], "values": {"filled_shells": {"Nb 4d": {"electrons_per_atom": 4.3, "centre_eV": -1.95, "lower_mark_eV": -3.8, "upper_mark_eV": -0.5}, "V 3d": {"electrons_per_atom": 4.0, "centre_eV": -1.67, "lower_mark_eV": -3.6, "upper_mark_eV": -0.4}, "Ni 3d": {"electrons_per_atom": 8.7, "centre_eV": -2.63, "lower_mark_eV": -3.6, "upper_mark_eV": -1.2}}, "states_at_the_fermi_level_per_eV_per_atom": 1.09, "mean_states_per_eV_per_atom_in_ranges_from_the_fermi_level": {"−1.5 to 0 eV": 1.24, "−0.3 to 0 eV": 0.93, "0 to 0.3 eV": 1.13, "0 to 1.5 eV": 0.91}, "shares_at_the_fermi_level_percent": {"V 3d": 49, "Nb 4d": 31, "Ni 3d": 12, "the rest": 7}, "states_at_the_fermi_level_per_eV_per_atom_of_its_element": {"Nb 4d": 1.03, "V 3d": 1.08, "Ni 3d": 0.82}}, "structure": {"cell": {"a": 4.93, "c": 8.249}, "sites": [["Nb", "4f", "1/3", "2/3", 0.0583], ["V", "6h", 0.8297, 0.6594, 0.25], ["Ni", "2a", 0, 0, 0]], "relaxed_in": "r²SCAN", "starting_structure": "a guess, made by putting other elements into another crystal's structure, and relaxing or resizing it with learned potentials"}, "ground_state": {"method": "r²SCAN", "program": "our DFT code", "energy_above_hull_meV_per_atom": 23, "magnetic_order": "none"}, "repeats": [{"of": "the analysis of the shells", "report": ["Our own script projected VASP's r²SCAN states of our DFT code's structure on free atoms' orbitals, made orthogonal by Löwdin's method, so counts and shares are approximate.", "Filled states per atom, of the shells that this analysis covers, with their centre, and in brackets their mean energies around the 10% and the 90% mark: Nb 4d, 4.3 electrons at −1.96 eV (−3.84 to −0.52); V 3d, 4.0 electrons at −1.67 eV (−3.57 to −0.43); Ni 3d, 8.7 electrons at −2.63 eV (−3.63 to −1.22).", "Energies are from the Fermi level, and states are counted down to −12 eV, or −17 for Nb 4d and V 3d. A shell may have gaps between its marks, and a little weight in a distant band can pull either one far out."]}, {"of": "the analysis of the Fermi level", "report": ["Our own script projected VASP's r²SCAN states of our DFT code's structure on free atoms' orbitals, made orthogonal by Löwdin's method, so counts and shares are approximate.", "States at the Fermi level, per eV and per atom of each element: Nb 4d 1.041, V 3d 1.089 and Ni 3d 0.831. So the states there are 31% Nb 4d, 49% V 3d, 13% Ni 3d and 7% in other orbitals.", "All the states, of both spins, per eV and atom: 1.104 at the Fermi level. Below it they average 0.935 over 0.3 eV and 1.243 over 1.5 eV, and above it 1.120 and 0.909.", "Within 1.5 eV of the Fermi level, and averaged over about 0.1 eV, that density is highest (1.78) at the lower end of that range. It is lowest (0.33) at +1.15 eV."]}], "notes_on_the_results": {"notes": ["Within 1.5 eV of the Fermi level the density of states, per eV and atom and averaged over about 0.1 eV, is highest (1.77) at the lower end of that range. Within 1.5 eV of the Fermi level it is lowest (0.33) at +1.15 eV."]}, "run_times": {"this_property": ["Our DFT code, r²SCAN single point with density of states (12 atoms, 320 k-points, 1,800-point k-mesh for the density of states): 14 s on 16 vCPUs (AMD EPYC)."]}}